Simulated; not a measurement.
{"formula": "BaIrAl", "space_group": "Pnma", "property": "plasma frequency and Fermi velocity", "method": {"name": "r²SCAN", "program": "The DFT code and BoltzTraP2 26.3.1", "known_error": "In our tests on 28 metals, its plasma frequencies missed the measured ones by 13% in the median and were mostly too high, most of all in the magnets Fe and FeSn, at 1.7 and 2.6 times the measured."}, "notes": ["BoltzTraP2 interpolated the bands from 2016 irreducible k-points. The sums over the Fermi surface are at 300 K, without spin–orbit coupling. The plasma frequency is Drude's, unscreened. All electrons are taken to have one mean free path λ, which isn't calculated. Correlations that make electrons heavier are left out."], "caution": "The crystal's structure or ground state is in some doubt; see the notes after the results.", "structure": {"cell": {"a": 7.618, "b": 4.195, "c": 9.731}, "sites": [["Ba", "4c", 0.0309, 0.25, 0.1812], ["Ir", "4c", 0.3018, 0.25, 0.9172], ["Al", "4c", 0.1157, 0.25, 0.5297]], "relaxed_in": "r²SCAN", "starting_structure": "a guess, made by putting other elements into a known structure and scaling its cell"}, "values": {"plasma_frequency_eV": 3.15, "rms_fermi_velocity_1e5_m_per_s": 4.62, "resistivity_times_mean_free_path_1e-16_ohm_m2": 25.1, "lowest_plasma_frequency_eV": 2.7, "highest_plasma_frequency_eV": 3.55, "resistivity_times_mean_free_path_along_best_axis_1e-16_ohm_m2": 20.3, "resistivity_times_mean_free_path_along_worst_axis_1e-16_ohm_m2": 32.4}, "ground_state": {"method": "r²SCAN", "program": "dft", "energy_above_hull_meV_per_atom": 200, "magnetic_order": "none"}, "notes_on_the_results": {"notes": ["The plasma frequency is 3.55 eV along b, 3.16 along c and 2.70 along a, with a root mean square of 3.15. On their own k-mesh, these sums have 0.46 states per eV and atom at the Fermi level.", "The resistivity times λ is 20.3 × 10⁻¹⁶ Ω m² along b, 25.4 along c and 32.4 along a, with a harmonic mean of 25.1.", "The remaining notes are on the crystal's structure and ground state.", "The crystal's relaxation moved far from the starting structure."]}, "run_times": {"this_property": ["r²SCAN single point with band energies, 10 runs (12 atoms, 144 k-points): from 12 s (bands at 54 k-points) to 41 s (bands at 1,008 k-points) on 16 vCPUs (AMD EPYC), summing to 3.9 min.", "BoltzTraP2, band interpolation and Boltzmann transport, 5 runs (12 atoms): from 3 s (6 bands, 54 irreducible k-points) to 26 s (8 bands, 2,016 irreducible k-points) on 4 vCPUs (AMD EPYC), summing to 44 s.", "Together these used 65 vCPU-minutes."]}}